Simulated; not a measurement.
{"material": "P2₁/m Bi₂In₄S₉(001) on P4/nmm SnO(001)", "family": "junctions of semiconductors and insulators", "design": {"substrate": "SnO", "film": "Bi2In4S9", "fit": 1}, "method": "One abrupt interface between two stoichiometric slabs in vacuum, at 0 K, with the film strained to the substrate. Indices are on the axes of each space group's standard setting. Each crystal was relaxed beforehand in r²SCAN+rVV10 in VASP. The learned potential PET-MAD ranked its faces and endings, and with D3 chose the arrangement, and but for magnetic metals and some other magnets set the film's thinning and inner displacements and each slab's far face, which DFT holds as they are. r²SCAN+rVV10 in our DFT code (PAW, 480 eV, dipole correction) relaxed up to 6 Å on each side of the interface, and the same atoms of each slab alone, for up to three pairs of endings. The values are those of the pair with the highest work of separation less the cost of its two cuts, which is the potential's less what the bare slabs gain in DFT. Band edges are those of the unstrained bulk crystals in HSE06, plus any spin–orbit shift, lined up by the atoms' potentials in each slab's middle, and followed to the interface along any field there. The spin–orbit shifts of SnO and Bi₂In₄S₉ are HSE06's own, on that build. They're how far the whole zone's edges move, against the mean potential, when the coupling is turned on.", "check_against_measurements": {"summary": "The valence offsets were compared with published measurements on 103 pairs, whatever face was measured, and the conduction offsets on 40, many of them derived from measured gaps. They were 0.91 and 0.93 eV off (root mean square). Half of the valence offsets were within 0.38 eV, but 19 missed by over 1 eV, and the worst by 3.9 eV. Sorted afterwards, those with a face that is said to be made neutral by a partly filled plane, or with a warning of a field, did no better than predicting no change, and those with a gap of over 6 eV were about 1.2 eV off. The work and the dipole are unchecked. About a fifth of the library was added after this comparison: most of its magnets, ordered alloys and semimetals, every crystal of over 24 atoms, and those with Pr, Nd or a noble gas.", "properties": {"valence offset": {"bar": "missed, with a mean error in a change of 0.92 eV, against a bar of 0.35 and 1.76 for predicting no change", "least_change_taken_as_resolved": "0.95 eV"}, "conduction offset": {"bar": "missed, with a mean error in a change of 0.70 eV, against a bar of 0.35 and 1.42 for predicting no change", "least_change_taken_as_resolved": "0.95 eV"}}}, "warnings": ["Only those faces of Bi₂In₄S₉ that have small cells were tried, so it may have one of lower energy.", "Nothing tests how far the two crystals would react in time, or whether this interface could be grown. Other faces, endings or oxygen contents can give very different values."], "caution": "Some of these results are doubtful; see the notes after them.", "substrate": {"formula": "SnO", "space_group": "P4/nmm", "lattice_lengths_A": [3.797, 3.797, 4.771], "face": "(001)", "cells_in_the_ending": 1, "outer_planes_before_relaxing": "Sn, O₂ at 1.2 Å, Sn at 2.3 Å", "on_the_relaxed_bare_face": "each element's outermost atom lies at a depth of 0.0 Å for Sn and 1.2 Å for O", "hse06_gap_eV": 0.24, "r2scan_rvv10_gap_without_spin_orbit_coupling_eV": -0.01, "spin_orbit_coupling_included": true, "bare_ionisation_energy_eV": 4.37, "bare_electron_affinity_eV": 4.13}, "film": {"formula": "Bi2In4S9", "space_group": "P2_1/m", "lattice_lengths_A": [11.127, 3.925, 16.244], "face": "(001)", "cells_in_the_ending": 1, "outer_planes_before_relaxing": "S, BiS at 0.4 Å, In at 0.8 Å, S at 1.8 Å", "on_the_relaxed_bare_face": "each element's outermost atom lies at a depth of 0.0 Å for S, 0.9 Å for In and 1.4 Å for Bi", "note": "The lattice lengths are the unstrained crystal's, and the bare levels the strained film's.", "hse06_gap_eV": 2.17, "r2scan_rvv10_gap_without_spin_orbit_coupling_eV": 2.06, "spin_orbit_coupling_included": true, "bare_ionisation_energy_eV": 6.47, "bare_electron_affinity_eV": 4.3}, "fit": "1 cell of Bi₂In₄S₉(001) on 3 of SnO(001), with [010] along [100], in 43.3 Å² and 120 atoms; the film is strained by +2.4% and −3.2% in the plane and +1.1% along its normal", "values": {"valence_offset_eV": -1.22, "conduction_offset_eV": 0.72, "work_of_separation_J_per_m2": 0.39, "shortest_distance_across_A": 3.09, "interface_dipole_eV": 0.89, "alignment": "straddling (type I), with the lower conduction edge in SnO and the higher valence edge in SnO"}, "standard_errors": {"work_of_separation_J_per_m2": 0.01, "valence_offset_eV": 0.19, "conduction_offset_eV": 0.19, "interface_dipole_eV": 0.28, "shortest_distance_across_A": 0.15}, "definitions": {"valence_offset_eV": "The film's valence edge less the substrate's.", "conduction_offset_eV": "The film's conduction edge less the substrate's.", "work_of_separation_J_per_m2": "The energy to part the interface into two relaxed slabs, with the film still strained.", "shortest_distance_across_A": "The shortest distance between an atom of the substrate and one of the film.", "interface_dipole_eV": "How far joining raises the film's levels against the substrate's, from where a common vacuum level puts them.", "standard_errors": "Rough allowances for tied endings, a field in a slab, charge in r²SCAN's bands or a semimetal's gap on the k-mesh. They aren't statistical, and leave out the method's own error."}, "search": ["the learned potential PET-MAD, with D3's dispersion, relaxed 30 placings of 3 pairs of endings, and has a work of separation of 0.37 J/m² for this one", "SnO ends, before relaxing and in one cell of its face, in Sn, O₂ at 1.2 Å, Sn at 2.3 Å", "Bi₂In₄S₉ ends, before relaxing and in one cell of its face, in S, BiS at 0.4 Å, In at 0.8 Å, S at 1.8 Å"], "other_endings": ["in the same DFT with Bi₂In₄S₉ ending in Bi, InS₂ at 0.3 Å, S at 0.7 Å, S at 2.6 Å, which ranks 0.03 J/m² behind: valence offset −1.59 eV, conduction offset +0.35 eV, dipole +0.32 eV and work of separation 0.41 J/m², with a bare ionisation energy of 6.28 eV for Bi₂In₄S₉ and Bi–Sn nearest across (its joined cell's furthest atom, of S, moved 0.96 Å)", "in the same DFT with Bi₂In₄S₉ ending in Bi, S at 0.3 Å, S at 2.6 Å, InS at 3.0 Å (the cut goes through a plane of InS₂, and leaves it partly filled, with S), which ranks 0.31 J/m² behind: valence offset −0.27 eV, conduction offset +1.67 eV, dipole +0.23 eV and work of separation 0.14 J/m², with a bare ionisation energy of 4.86 eV for Bi₂In₄S₉ and Bi–Sn nearest across (its joined cell's furthest atom, of Bi, moved 1.28 Å; less sure, for a rearranged joined cell and a rearranged bare slab)", "another pair of endings ties with the first, in this ranking or in the potential's alone, so its values could have come first"], "bonding": "shortest distance across 3.09 Å (In–Sn, the film's atom first); contacts within 1.17 times their covalent radii and 0.7 Å of both atoms' shortest: In–Sn 2.3 per nm² at 3.09 Å", "structure": {"cell_A": [[3.797, 0.0, 0.0], [0.0, 11.392, 0.0], [0.0, 0.0, 69.12]], "symbols": "Sn O O Sn Sn O O Sn Sn O O Sn Sn O O Sn Sn O O Sn Sn O O Sn Sn O O Sn Sn O O Sn Sn O O Sn Sn O O Sn Sn O O Sn Sn O O Sn Sn O O Sn Sn O O Sn Sn O O Sn S S Bi In S In S S S In Bi S S In S S In S S Bi In S S S In S In Bi S S S S Bi In S In S S S In Bi S S In S S In S S Bi In S S S In S In Bi S S", "substrate_atoms": 60, "positions_from_the_learned_potential_A": [[3.79, 1.9, 6.93], [3.79, 0.0, 8.09], [1.89, 1.9, 8.09], [1.89, 0.0, 9.24], [0.0, 1.9, 11.83], [0.0, 0.0, 12.98], [1.9, 1.9, 12.98], [1.9, 0.0, 14.13], [0.0, 1.9, 16.6], [0.0, 0.0, 17.75], [1.9, 1.9, 17.75], [1.9, 0.0, 18.9], [0.0, 1.9, 21.37], [0.0, 0.0, 22.52], [1.9, 1.9, 22.52], [1.9, 0.0, 23.68], [0.01, 1.88, 26.42], [0.01, 0.02, 27.6], [1.91, 1.95, 27.59], [1.91, 0.02, 28.76], [3.79, 5.7, 6.93], [3.79, 3.8, 8.09], [1.89, 5.7, 8.09], [1.89, 3.8, 9.24], [0.0, 5.7, 11.83], [0.0, 3.8, 12.98], [1.9, 5.7, 12.98], [1.9, 3.8, 14.13], [0.0, 5.7, 16.6], [0.0, 3.8, 17.75], [1.9, 5.7, 17.75], [1.9, 3.8, 18.9], [0.0, 5.7, 21.37], [0.0, 3.8, 22.52], [1.9, 5.7, 22.52], [1.9, 3.8, 23.68], [0.01, 5.69, 26.19], [0.01, 3.83, 27.47], [1.9, 5.64, 27.26], [1.91, 3.9, 28.55], [3.79, 9.5, 6.93], [3.79, 7.6, 8.09], [1.89, 9.5, 8.09], [1.89, 7.6, 9.24], [0.0, 9.49, 11.83], [0.0, 7.59, 12.98], [1.9, 9.49, 12.98], [1.9, 7.59, 14.13], [0.0, 9.49, 16.6], [0.0, 7.59, 17.75], [1.9, 9.49, 17.75], [1.9, 7.59, 18.9], [0.0, 9.49, 21.37], [0.0, 7.59, 22.52], [1.9, 9.49, 22.52], [1.9, 7.59, 23.68], [0.0, 9.5, 26.43], [3.79, 7.54, 27.4], [1.9, 9.47, 27.61], [1.89, 7.48, 28.61], [2.04, 7.89, 62.19], [0.14, 1.13, 61.74], [0.13, 10.07, 60.8], [0.14, 6.43, 61.31], [2.03, 4.59, 60.96], [2.04, 1.98, 60.15], [2.04, 10.81, 59.11], [0.14, 7.0, 58.82], [0.14, 2.78, 58.57], [2.03, 5.38, 58.48], [0.14, 10.23, 56.39], [2.03, 4.76, 56.08], [2.03, 8.37, 56.04], [0.13, 3.04, 56.04], [2.03, 1.03, 55.68], [0.14, 10.25, 53.81], [2.04, 8.24, 53.43], [0.14, 2.91, 53.43], [0.14, 6.52, 53.38], [2.04, 1.05, 53.09], [0.14, 5.3, 51.27], [2.04, 9.38, 51.17], [2.04, 3.94, 50.49], [0.14, 0.63, 49.66], [0.14, 9.32, 49.51], [0.14, 6.74, 49.15], [2.04, 5.23, 48.11], [2.04, 0.96, 47.84], [2.03, 9.69, 47.64], [0.14, 3.64, 47.29], [2.04, 6.39, 45.8], [0.14, 0.34, 45.45], [0.14, 9.08, 45.26], [0.14, 4.8, 44.98], [2.03, 3.29, 43.95], [2.04, 0.71, 43.58], [2.03, 9.4, 43.44], [0.14, 6.09, 42.6], [0.14, 0.66, 41.93], [2.03, 4.73, 41.83], [0.14, 8.98, 40.02], [2.03, 3.51, 39.71], [2.03, 7.13, 39.67], [0.13, 1.79, 39.67], [2.03, 11.18, 39.3], [0.14, 9.01, 37.44], [2.04, 6.99, 37.06], [0.14, 1.66, 37.05], [0.14, 5.27, 37.01], [2.04, 11.2, 36.71], [0.11, 4.69, 34.59], [2.06, 7.26, 34.54], [2.02, 3.1, 34.13], [0.15, 10.72, 34.08], [0.18, 8.22, 33.07], [0.13, 5.57, 32.1], [2.01, 3.82, 31.62], [2.06, 0.16, 32.37], [2.09, 9.05, 31.49], [0.09, 2.11, 30.99]], "relaxed_positions_A": [[3.79, 1.9, 6.93], [3.79, 0.0, 8.09], [1.89, 1.9, 8.09], [1.89, 0.0, 9.24], [0.0, 1.9, 11.83], [0.0, 0.0, 12.98], [1.9, 1.9, 12.98], [1.9, 0.0, 14.13], [0.0, 1.9, 16.6], [0.0, 0.0, 17.75], [1.9, 1.9, 17.75], [1.9, 0.0, 18.9], [0.0, 1.9, 21.37], [0.0, 0.0, 22.52], [1.9, 1.9, 22.52], [1.9, 0.0, 23.68], [0.01, 1.89, 26.32], [0.01, 0.02, 27.47], [1.91, 1.95, 27.49], [1.91, 0.02, 28.65], [3.79, 5.7, 6.93], [3.79, 3.8, 8.09], [1.89, 5.7, 8.09], [1.89, 3.8, 9.24], [0.0, 5.7, 11.83], [0.0, 3.8, 12.98], [1.9, 5.7, 12.98], [1.9, 3.8, 14.13], [0.0, 5.7, 16.6], [0.0, 3.8, 17.75], [1.9, 5.7, 17.75], [1.9, 3.8, 18.9], [0.0, 5.7, 21.37], [0.0, 3.8, 22.52], [1.9, 5.7, 22.52], [1.9, 3.8, 23.68], [0.01, 5.7, 26.12], [0.01, 3.83, 27.41], [1.91, 5.65, 27.22], [1.91, 3.89, 28.48], [3.79, 9.5, 6.93], [3.79, 7.6, 8.09], [1.89, 9.5, 8.09], [1.89, 7.6, 9.24], [0.0, 9.49, 11.83], [0.0, 7.59, 12.98], [1.9, 9.49, 12.98], [1.9, 7.59, 14.13], [0.0, 9.49, 16.6], [0.0, 7.59, 17.75], [1.9, 9.49, 17.75], [1.9, 7.59, 18.9], [0.0, 9.49, 21.37], [0.0, 7.59, 22.52], [1.9, 9.49, 22.52], [1.9, 7.59, 23.68], [0.0, 9.51, 26.31], [3.8, 7.55, 27.33], [1.9, 9.47, 27.48], [1.9, 7.5, 28.52], [2.03, 7.9, 62.16], [0.13, 1.13, 61.7], [0.12, 10.07, 60.77], [0.13, 6.44, 61.27], [2.02, 4.6, 60.92], [2.02, 1.98, 60.11], [2.03, 10.81, 59.08], [0.13, 7.0, 58.79], [0.13, 2.79, 58.54], [2.02, 5.38, 58.44], [0.13, 10.23, 56.36], [2.02, 4.76, 56.05], [2.02, 8.38, 56.0], [0.12, 3.04, 56.0], [2.02, 1.04, 55.64], [0.13, 10.26, 53.77], [2.03, 8.24, 53.39], [0.13, 2.91, 53.39], [0.13, 6.52, 53.35], [2.03, 1.06, 53.05], [0.13, 5.3, 51.24], [2.03, 9.38, 51.14], [2.03, 3.95, 50.46], [0.13, 0.64, 49.62], [0.13, 9.33, 49.48], [0.13, 6.75, 49.11], [2.03, 5.24, 48.07], [2.03, 0.96, 47.8], [2.02, 9.7, 47.61], [0.13, 3.65, 47.25], [2.03, 6.39, 45.77], [0.13, 0.35, 45.41], [0.13, 9.09, 45.22], [0.13, 4.81, 44.95], [2.02, 3.29, 43.91], [2.03, 0.71, 43.54], [2.02, 9.4, 43.4], [0.13, 6.09, 42.56], [0.13, 0.67, 41.89], [2.02, 4.73, 41.79], [0.13, 8.99, 39.98], [2.02, 3.52, 39.67], [2.02, 7.13, 39.63], [0.12, 1.8, 39.63], [2.02, 11.18, 39.27], [0.13, 9.01, 37.4], [2.03, 7.0, 37.02], [0.13, 1.67, 37.02], [0.13, 5.28, 36.97], [2.03, 11.2, 36.68], [0.11, 4.67, 34.55], [2.05, 7.26, 34.49], [2.01, 3.08, 34.09], [0.14, 10.7, 34.08], [0.17, 8.21, 33.01], [0.12, 5.55, 32.06], [2.01, 3.79, 31.57], [2.05, 0.18, 32.41], [2.09, 9.1, 31.44], [0.09, 2.07, 30.95]], "largest_force_eV_per_A": 0.018}, "notes_on_the_results": {"warnings": ["r²SCAN all but closes SnO's gap, so its edges are less sure.", "The comparison with measurements had no search of the whole zone, and took every spin–orbit shift from r²SCAN, so it doesn't test how the edges of SnO and Bi₂In₄S₉ are found here."]}, "run_times": ["structure search with the learned potential PET-MAD and D3 (120 atoms): 409 s on 16 vCPUs (AMD EPYC).", "r²SCAN+rVV10 potentials and edges of a bulk crystal in our DFT code, 2 runs (4 to 30 atoms): 7 to 28 s each on 16 vCPUs (AMD EPYC, Intel Xeon).", "HSE06 band edges of a bulk crystal in our DFT code (4 atoms): 8 s on 16 vCPUs (AMD EPYC).", "HSE06 band edges of a bulk crystal in our DFT code (30 atoms): 12 s on 60 vCPUs (AMD EPYC).", "r²SCAN+rVV10 relaxation of a slab in our DFT code, 7 runs (60 to 120 atoms): 42 to 374 s each on 16 vCPUs (AMD EPYC).", "r²SCAN+rVV10 single point of a slab in our DFT code, 7 runs (60 to 120 atoms): 33 to 178 s each on 16 vCPUs (AMD EPYC, Intel Xeon).", "HSE06 band edges of SnO, at listed points and over the zone, in our DFT code (4 atoms): 9 s on 16 vCPUs (AMD EPYC).", "HSE06 band edges of SnO over the zone, without and with spin–orbit coupling, each started from r²SCAN, in our DFT code (4 atoms): 87 s on 16 vCPUs (Intel Xeon).", "HSE06 band edges of Bi₂In₄S₉, at listed points and over the zone, in our DFT code (30 atoms): 33 s on 16 vCPUs (AMD EPYC).", "HSE06 band edges of Bi₂In₄S₉ over the zone, without and with spin–orbit coupling, each started from r²SCAN, in our DFT code (30 atoms): 1,197 s on 16 vCPUs (Intel Xeon)."]}